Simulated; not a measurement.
{"material": "amorphous Ge₃₉Se₃₀.₅Te₃₀.₅", "family": "chalcogenide glasses", "design": {"Ge": 39, "As": 0, "Sb": 0, "Si": 0, "Ga": 0, "chalcogens": {"Te": 50, "Se": 50}}, "nominal_atomic_percent": {"Ge": 39, "Se": 30.5, "Te": 30.5}, "method": "One small cell of this glass, which a learned potential quenched from the melt. r²SCAN-D3 in the DFT code relaxed the atoms without spin, in a cell whose volume the potential had set, and HSE06 was run on the result. A gap lies between a cell's highest filled and lowest empty levels at Γ. The gap without tail states leaves about four orbitals per hundred atoms out of each band. The formation energy is from the elements' crystals, with no correction. The quench is many orders of magnitude faster than any real melt's, and the glass has no hydrogen or pores, so a deposited film may be denser or lighter. This composition may crystallise or unmix when it is really melted. In tests r²SCAN-D3 lowered the potential's resting cells by 20 to 75 meV/atom, so the potential's structures are approximate.", "check_against_measurements": "None of these values has been checked against measurements.", "atoms_in_the_cell": {"Ge": 31, "Se": 24, "Te": 24}, "shows_crystalline_order": false, "formation_energy_ev_per_atom": -0.049, "r2scan_gap_ev": 0.237, "r2scan_gap_without_tail_states_ev": 1.157, "hse06_gap_ev": 0.373, "hse06_gap_without_tail_states_ev": 1.528, "relaxation": {"converged": true, "steps": 50, "energy_change_ev": -2.49, "largest_force_left_ev_per_angstrom": 0.028}, "structure_from_the_learned_potential": {"cubic_cell_side_angstrom": 13.538, "positions_angstrom": {"Ge": [[5.36, 5.239, 3.351], [1.597, 4.635, 4.096], [12.124, 8.959, 3.97], [7.691, 0.074, 3.553], [6.184, 2.92, 0.496], [12.348, 6.434, 4.102], [8.299, 8.305, 9.498], [3.989, 0.743, 3.212], [10.694, 2.431, 6.913], [2.319, 1.594, 13.24], [11.285, 10.357, 11.572], [9.046, 5.999, 6.585], [3.018, 10.098, 12.431], [4.091, 7.639, 9.606], [11.968, 3.391, 4.928], [4.312, 3.125, 6.658], [12.961, 13.162, 7.691], [11.956, 2.905, 1.581], [5.168, 10.975, 8.926], [7.228, 5.913, 1.943], [11.44, 9.551, 7.36], [2.721, 3.96, 9.913], [9.953, 8.653, 0.97], [1.298, 6.573, 11.933], [4.464, 2.058, 10.365], [12.85, 3.367, 11.721], [4.652, 8.117, 1.512], [6.398, 8.579, 6.362], [12.317, 0.21, 13.521], [10.648, 12.691, 4.929], [3.369, 13.518, 6.685]], "Se": [[2.488, 8.274, 0.533], [12.06, 9.508, 1.664], [10.302, 10.176, 5.224], [10.43, 7.519, 8.18], [12.957, 13.093, 5.288], [12.533, 1.862, 8.37], [3.449, 4.996, 7.829], [2.43, 1.969, 5.682], [10.768, 4.737, 3.274], [6.159, 6.932, 0.082], [11.879, 8.007, 11.413], [13.298, 5.153, 5.986], [6.978, 6.726, 8.034], [13.533, 4.29, 0.231], [0.653, 6.35, 2.609], [9.531, 4.114, 8.111], [4.363, 7.361, 3.786], [8.232, 3.845, 1.343], [0.289, 1.167, 11.595], [10.051, 13.37, 2.748], [4.08, 12.271, 4.828], [0.145, 2.551, 3.378], [3.564, 5.551, 11.564], [4.182, 9.203, 7.398]], "Te": [[3.937, 3.819, 1.687], [1.815, 12.381, 8.437], [10.03, 0.418, 12.074], [0.96, 9.761, 4.619], [5.483, 10.591, 1.507], [8.681, 7.724, 3.117], [6.519, 3.235, 11.442], [5.494, 9.397, 11.189], [0.413, 8.846, 7.111], [3.917, 13.509, 11.778], [1.7, 8.825, 10.364], [13.412, 11.38, 12.686], [1.965, 13.339, 1.675], [7.239, 10.858, 3.588], [6.238, 0.379, 1.181], [10.188, 6.683, 12.763], [7.693, 10.491, 7.901], [9.083, 0.376, 6.624], [10.265, 3.115, 11.645], [9.078, 10.618, 12.989], [6.397, 3.825, 5.244], [0.109, 4.979, 9.841], [5.455, 1.106, 8.053], [11.138, 11.556, 9.085]]}}, "structure_relaxed_by_dft": {"cubic_cell_side_angstrom": 13.538, "positions_angstrom": {"Ge": [[5.079, 5.336, 3.082], [1.222, 4.232, 3.533], [11.93, 8.413, 4.649], [7.526, 0.452, 4.175], [6.132, 3.154, 0.315], [12.228, 5.994, 4.206], [7.691, 7.675, 9.303], [3.884, 1.431, 2.929], [10.666, 2.034, 6.607], [2.506, 1.659, 12.839], [11.376, 10.242, 12.154], [9.843, 5.968, 6.84], [2.85, 10.695, 12.455], [3.686, 8.051, 9.658], [11.114, 2.561, 4.216], [4.376, 3.389, 6.655], [12.84, 12.732, 7.141], [11.845, 2.861, 0.885], [5.188, 11.0, 8.546], [7.076, 6.094, 1.941], [11.43, 8.894, 8.288], [3.247, 4.347, 9.938], [9.881, 8.522, 1.454], [1.73, 7.002, 12.334], [4.665, 2.179, 10.248], [13.241, 3.201, 11.338], [4.693, 8.526, 1.689], [6.857, 8.98, 6.253], [12.366, 0.528, 13.165], [10.58, 12.328, 4.3], [3.29, 0.283, 6.562]], "Se": [[2.55, 8.725, 0.623], [11.766, 9.506, 2.526], [10.319, 9.373, 6.187], [10.193, 7.09, 9.312], [12.953, 12.772, 4.729], [12.569, 1.522, 7.877], [4.182, 5.343, 7.934], [2.251, 2.424, 6.301], [10.218, 4.742, 3.735], [6.224, 7.452, 0.2], [12.254, 7.968, 12.36], [13.535, 4.707, 5.668], [7.378, 6.564, 7.036], [0.251, 4.056, 13.443], [0.125, 6.143, 2.368], [9.168, 3.623, 7.497], [4.196, 7.404, 3.783], [8.183, 4.187, 1.117], [0.528, 0.942, 11.346], [9.824, 0.904, 2.957], [4.2, 12.975, 4.583], [13.151, 2.189, 2.985], [4.018, 6.086, 11.453], [4.517, 9.101, 7.071]], "Te": [[3.83, 4.22, 1.085], [1.859, 12.267, 8.019], [10.3, 0.407, 11.533], [0.699, 9.203, 5.495], [5.347, 11.052, 1.9], [8.399, 7.733, 3.431], [6.743, 3.317, 11.324], [5.171, 9.82, 11.11], [0.088, 7.628, 7.625], [4.127, 13.498, 11.418], [1.369, 9.24, 10.664], [13.147, 11.595, 0.048], [2.001, 0.177, 1.404], [7.594, 11.28, 3.603], [6.091, 0.785, 1.393], [10.341, 6.572, 13.306], [7.87, 10.314, 8.443], [9.284, 13.334, 6.541], [10.636, 3.138, 11.174], [9.045, 10.376, 13.325], [6.115, 3.685, 4.777], [0.695, 4.598, 9.444], [5.562, 1.349, 7.886], [11.411, 11.184, 9.634]]}}, "run_times": ["a learned potential's quench at 0.5 K/ps in LAMMPS, 4 melts to a run, 4 runs (400 atoms): 5,595 to 7,848 s each on 4 vCPUs (AMD EPYC).", "a learned potential's quench of 6 small cells in LAMMPS (79 atoms): 250 s on 4 vCPUs (AMD EPYC).", "r²SCAN-D3 relaxation, 6 runs (78 to 82 atoms): 123 to 411 s each on 16 vCPUs (AMD EPYC, Intel Xeon).", "r²SCAN-D3 single point, 6 runs (78 to 82 atoms): 11 to 21 s each on 16 vCPUs (AMD EPYC).", "HSE06 single point, 6 runs (78 to 82 atoms): 40 to 85 s each on 16 vCPUs (AMD EPYC, Intel Xeon)."]}